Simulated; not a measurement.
{"formula": "RaBe2P2", "space_group": "I4/mmm", "property": "effective masses", "method": {"name": "r²SCAN without spin–orbit coupling or phonons, as the bare bands' conductivity masses, averaged over each edge's carriers at 300 K", "program": "The DFT code and BoltzTraP2 26.3.1", "known_error": "In our tests against HSE06 with spin–orbit coupling, r²SCAN's mean masses were 8% off for the electrons of 12 semiconductors and 13% off for the holes of nine, which were mostly too light."}, "notes": ["A carrier's mass is the harmonic mean over directions.", "The distance to the next band is the least at one k-point, among the states within 0.1 eV of the edge.", "Spin–orbit coupling on its heavy atoms can change the masses markedly.", "Spin–orbit coupling splits a degenerate valence top, and can make the holes' density-of-states mass lighter.", "Coordinates of k are in the reciprocal axes of the conventional cell.", "The remaining notes are on the crystal's structure and ground state.", "Nearly all the compounds of Ra from which the hull is built are copies of like elements' compounds, so a missing competing phase is likelier than usual."], "values": {"electron_mass_mₑ": 0.49, "electron_masses_by_direction_mₑ": {"in the ab plane": 0.37, "along c": 1.5}, "electron_density_of_states_mass_mₑ": 0.84, "effective_density_of_conduction_states_at_300_K_per_cm3": 1.9e+19, "conduction_bottom_at": "zone-boundary point k = (0, 0, 1)", "distance_to_the_next_conduction_band_eV": 0.02, "hole_mass_mₑ": 0.44, "hole_masses_by_direction_mₑ": {"in the ab plane": 0.34, "along c": 1.1}, "hole_density_of_states_mass_mₑ": 0.98, "effective_density_of_valence_states_at_300_K_per_cm3": 2.5e+19, "valence_top_at": "Γ", "distance_to_the_next_valence_band_eV": 0.0}, "structure": {"cell": {"a": 3.796, "c": 13.127}, "sites": [["Ra", "2a", 0, 0, 0], ["Be", "4d", 0, 0.5, 0.25], ["P", "4e", 0, 0, 0.3432]], "relaxed_in": "r²SCAN", "starting_structure": "a guess, made by putting other elements into another crystal's structure, with its cell estimated from like compounds, by learned potentials and a fit to DFT's volumes"}, "ground_state": {"method": "r²SCAN", "program": "dft", "energy_above_hull_meV_per_atom": 0, "magnetic_order": "none"}, "notes_on_the_results": {"notes": ["Two bands meet at the valence top, to within 5 meV.", "The remaining notes are on the crystal's structure and ground state.", "At its size, the gap in r²SCAN is typically 20 to 40% too narrow, by our tests, and can be under half the real one."]}, "run_times": {"this_property": ["r²SCAN single point with band energies, 7 runs (5 atoms, 243 k-points): from 4 s (bands at 1 k-point) to 21 s (bands at 320 k-points) on 4 vCPUs (Intel Xeon), summing to 85 s.", "BoltzTraP2, band interpolation and Boltzmann transport (5 atoms, 5 bands, 657 irreducible k-points): 25 s on 4 vCPUs (Intel Xeon).", "Together these used 7.3 vCPU-minutes."]}}